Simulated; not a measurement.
{"property": "how strain changes a point defect's energies", "host": "silicon", "formula": "Si", "defect": "C on a site of Si paired with an interstitial H", "symbol": "C_Si–H_i", "method": "Plane-wave PAW DFT, in a supercell of 256 sites with one k-point away from Γ, Gaussian smearing of 0.01 eV and no symmetry, at 0 K and without vibrations, dispersion or spin–orbit coupling. Each charge starts from its own lowest site, structure and spin, which a search of many sites, rebonded shapes and random moves had found in r²SCAN and HSE06, without strain and with an older build. HSE06 relaxed the atoms to 0.005 eV/Å without strain, and to 0.01 at each strain of the series. DD-r²SCAN and r²SCAN each moved the atoms again, without strain. Each method has its own lattice and elastic constants, and its cutoff's middle is 510 eV in HSE06, 570 eV in DD-r²SCAN and 570 eV in r²SCAN. DD-r²SCAN is a dielectric-dependent global hybrid on r²SCAN, whose 8.5% of exact exchange is the inverse of r²SCAN's optical permittivity. G₀W₀ gives only the slope of the host's gap, on r²SCAN's orbitals and lattice and among 6×6×6 k-points, and warned that its gap or screening isn't converged. Each relaxed cell was searched for lower electronic states, with an open shell's net spin held. A strained one starts from the unstrained structure and magnetic order, so another form may come lower under strain. Dipoles come from the stress less the perfect supercell's, averaged over the defect's own symmetry. Charged formation energies have Kumagai and Oba's correction, with r²SCAN's static permittivity and its slope in the strain. Their dipoles take the band edge's own slope, in place of the program's estimated offset.", "known_error": "Against measurements, and as a share of their mean size, HSE06 missed the volumes of 12 dopants in Si, Ge, GaAs and diamond by 20% on average, the pressure shifts of 16 levels in Si, Ge, GaAs and InP by 19%, and the traceless dipoles of 6 defects in Si and diamond by 26%, with every clear sign right. Most of those levels' shifts are largely the band's own. No other host was checked, and so no oxide or nitride.", "definitions": "Strain and stress are positive in tension. The conventional cell's a lies along x and its b in the plane of x and y, and tensors are listed as xx, yy, zz, yz, xz and xy. The elastic dipole is minus the formation energy's slope in the strain, with the atoms' chemical potentials fixed. The relaxation volume is that energy's slope in the pressure, where 1 Å³ is 6.24 meV/GPa. It's the crystal's change of volume at a fixed number of sites. An atom's listed neighbours are only its nearest, and may leave out bonds that are over about a tenth longer. A charged defect's values depend on where its electrons go, and have the Fermi level tied to the valence band's top unless they name the conduction band. Where a strain splits either edge, dipoles and slopes take its mean, while the series takes the highest valence state and the lowest conduction one. Under biaxial strain the crystal is a film on the named plane with a free face, and under uniaxial stress a bar along the named direction with free sides, both by linear elasticity. Slopes are for the printed orientation under each equivalent plane or direction. The series takes at each sign the one that lowers the energy most, as if the defect could turn. Each charge is oriented and turned by itself, so the difference of two charges' printed slopes needn't be a level's.", "notes": [], "host_crystal": {"space_group": "Fd-3m", "a_b_c_Å": {"HSE06": [5.439, 5.439, 5.439], "DD-r²SCAN": [5.438, 5.438, 5.438], "r²SCAN": [5.444, 5.444, 5.444]}, "volume_per_atom_Å3": {"HSE06": 20.11, "DD-r²SCAN": 20.1, "r²SCAN": 20.17}, "bulk_modulus_GPa": {"HSE06": 98, "DD-r²SCAN": 99, "r²SCAN": 97}, "elastic_constants_in_HSE06_GPa": {"C11": 169, "C12": 63, "C44": 81}, "band_gap_eV": {"HSE06": 1.14, "DD-r²SCAN": 1.13, "r²SCAN": 0.77}, "gap_under_pressure_meV_per_GPa": {"HSE06": -17.8, "DD-r²SCAN": -17.0, "r²SCAN": -17.7, "G₀W₀": -15.4}, "dipole_to_add_per_unit_charge_for_the_conduction_band_in_HSE06_eV": [-1.7, -1.7, -1.7, 0.0, 0.0, 0.0]}, "states": [{"charge": 1, "net_spin_μB": 0, "structure_in_HSE06": {"point_group_within_0.04_Å": "3m", "in_words": "One C has 1 H at 1.11 Å and 3 Si at 1.98 Å, and lies 0.36 Å from a site of Si, which in the perfect crystal has 4 neighbours at a mean 2.35 Å. One H lies between the sites, with 1 C at 1.11 Å. The host's other largest moves are Si by 0.57 Å.", "nearest_atoms_Å": ["C -0.32 0.32 0.32", "H 0.32 -0.32 -0.32", "Si 0.99 1.37 1.37", "Si -1.37 1.37 -0.99", "Si -1.37 -0.99 1.37", "Si 1.58 -1.58 -1.58"]}, "Bader_charges_and_volumes_in_HSE06": "C -1.91 e and 17.6 Å³; H -0.05 e and 5.2 Å³", "elastic_dipole_eV": {"HSE06": [-6.1, -6.1, -6.1, 4.0, -4.0, -4.0], "DD-r²SCAN": [-6.1, -6.1, -6.1, 3.9, -3.9, -3.9], "r²SCAN": [-6.0, -6.0, -6.0, 3.7, -3.7, -3.7]}, "relaxation_volume_Å3": {"HSE06": -10.0, "DD-r²SCAN": -9.9, "r²SCAN": -9.9}, "relaxation_volume_with_the_Fermi_level_at_the_conduction_band_Å3": {"HSE06": -12.8, "DD-r²SCAN": -12.6, "r²SCAN": -12.7}, "slopes_of_the_formation_energy": {"meV_per_%_of_biaxial_strain": {"(0 0 1), (0 1 0), (1 0 0)": {"HSE06": 77, "DD-r²SCAN": 78, "r²SCAN": 76}}, "meV_per_%_of_strain_under_uniaxial_stress": {"[1 1 0], [1 0 1], [0 1 -1]": {"HSE06": 78, "DD-r²SCAN": 77, "r²SCAN": 75}, "[1 -1 0], [1 0 -1], [0 1 1]": {"HSE06": -7, "DD-r²SCAN": -5, "r²SCAN": -4}}}}, {"charge": 0, "net_spin_μB": 1, "structure_in_HSE06": {"point_group_within_0.04_Å": "3m", "in_words": "One C has 1 H at 1.12 Å and 3 Si at 1.96 Å, and lies 0.44 Å from a site of Si, which in the perfect crystal has 4 neighbours at a mean 2.35 Å. One H has 1 C at 1.12 Å, and lies 0.68 Å from a site of Si, which in the perfect crystal has 4 neighbours at a mean 2.35 Å. The host's other largest moves are Si by 0.46 Å, Si by 0.30 Å, Si by 0.30 Å and Si by 0.30 Å. The largest moments, in μB, are 0.43 on Si.", "nearest_atoms_Å": ["C -0.32 0.32 0.32", "H 0.32 -0.32 -0.32", "Si 1.02 1.34 1.34", "Si -1.34 1.34 -1.02", "Si -1.34 -1.01 1.34", "Si 1.55 -1.55 -1.55"]}, "elastic_dipole_eV": {"HSE06": [-6.3, -6.3, -6.3, 5.3, -5.3, -5.3], "DD-r²SCAN": [-6.3, -6.3, -6.3, 5.3, -5.3, -5.3], "r²SCAN": [-6.3, -6.3, -6.3, 5.2, -5.2, -5.2]}, "relaxation_volume_Å3": {"HSE06": -10.3, "DD-r²SCAN": -10.3, "r²SCAN": -10.4}, "slopes_of_the_formation_energy": {"meV_per_%_of_biaxial_strain": {"(0 0 1), (0 1 0), (1 0 0)": {"HSE06": 79, "DD-r²SCAN": 80, "r²SCAN": 79}}, "meV_per_%_of_strain_under_uniaxial_stress": {"[1 1 0], [1 0 1], [0 1 -1]": {"HSE06": 94, "DD-r²SCAN": 94, "r²SCAN": 92}, "[1 -1 0], [1 0 -1], [0 1 1]": {"HSE06": -19, "DD-r²SCAN": -19, "r²SCAN": -18}}}}, {"charge": -1, "net_spin_μB": 0, "structure_in_HSE06": {"point_group_within_0.04_Å": "3m", "in_words": "One C has 1 H at 1.13 Å and 3 Si at 1.94 to 1.95 Å, and lies 0.54 Å from a site of Si, which in the perfect crystal has 4 neighbours at a mean 2.35 Å. One H has 1 C at 1.13 Å, and lies 0.59 Å from a site of Si, which in the perfect crystal has 4 neighbours at a mean 2.35 Å. The host's other largest moves are Si by 0.32 Å, Si by 0.32 Å and Si by 0.32 Å.", "nearest_atoms_Å": ["C -0.33 0.33 0.33", "H 0.33 -0.33 -0.33", "Si 1.05 1.30 1.30", "Si -1.30 1.30 -1.05", "Si -1.30 -1.05 1.30"]}, "elastic_dipole_eV": {"HSE06": [-7.4, -7.4, -7.4, 6.9, -6.9, -6.9], "DD-r²SCAN": [-7.5, -7.5, -7.5, 6.9, -6.9, -6.9], "r²SCAN": [-7.6, -7.6, -7.6, 6.7, -6.7, -6.7]}, "relaxation_volume_Å3": {"HSE06": -12.1, "DD-r²SCAN": -12.2, "r²SCAN": -12.5}, "relaxation_volume_with_the_Fermi_level_at_the_conduction_band_Å3": {"HSE06": -9.3, "DD-r²SCAN": -9.5, "r²SCAN": -9.7}, "slopes_of_the_formation_energy": {"meV_per_%_of_biaxial_strain": {"(0 0 1), (0 1 0), (1 0 0)": {"HSE06": 93, "DD-r²SCAN": 95, "r²SCAN": 96}}, "meV_per_%_of_strain_under_uniaxial_stress": {"[1 1 0], [1 0 1], [0 1 -1]": {"HSE06": 118, "DD-r²SCAN": 118, "r²SCAN": 117}, "[1 -1 0], [1 0 -1], [0 1 1]": {"HSE06": -30, "DD-r²SCAN": -29, "r²SCAN": -27}}}}], "levels": [{"transition": "(+1/0)", "notes": ["In r²SCAN it lies outside the gap."], "above_the_valence_band_eV": {"HSE06": 0.23, "DD-r²SCAN": 0.13, "r²SCAN": -0.02}, "growth_of_its_distance_from_the_valence_band_meV_per_GPa": {"HSE06": -2, "DD-r²SCAN": -2, "r²SCAN": -3}, "growth_of_its_distance_from_the_conduction_band_meV_per_GPa": {"HSE06": -16, "DD-r²SCAN": -15, "r²SCAN": -15}}, {"transition": "(0/-1)", "notes": ["In r²SCAN it lies outside the gap."], "above_the_valence_band_eV": {"HSE06": 1.09, "DD-r²SCAN": 1.06, "r²SCAN": 0.81}, "growth_of_its_distance_from_the_valence_band_meV_per_GPa": {"HSE06": -12, "DD-r²SCAN": -12, "r²SCAN": -13}, "growth_of_its_distance_from_the_conduction_band_meV_per_GPa": {"HSE06": -6, "DD-r²SCAN": -5, "r²SCAN": -4}}], "agreement_of_the_methods": "Each of the defect's volumes and slopes has 3 methods. Of the 16 that aren't close to zero, they agree on every sign, and their range is a median 3% of the largest size. They agree on the order of the charges' volumes. With r²SCAN in a supercell of 512 sites with its own shape and k-point, the relaxation volume of the charge +1 is -9.9 Å³ against -9.9, which differs by 0% of the host's volume per atom. Its dipole's components change by up to 0.1 eV and its principal values by 0.1, of at most 9.7. With r²SCAN in a supercell of 512 sites with its own shape and k-point, the relaxation volume of the charge 0 is -10.4 Å³ against -10.4, which differs by 0% of the host's volume per atom. Its dipole's components change by up to 0.0 eV and its principal values by 0.0, of at most 11.4. With r²SCAN in a supercell of 512 sites with its own shape and k-point, the relaxation volume of the charge -1 is -12.6 Å³ against -12.5, which differs by 1% of the host's volume per atom. Its dipole's components change by up to 0.1 eV and its principal values by 0.3, of at most 14.3.", "series_in_HSE06": {"hydrostatic_pressure": {"volume_change_%": [-1.5, 0.0, 1.5], "pressure_GPa": [1.52, 0.0, -1.42], "band_gap_eV": [1.109, 1.136, 1.162], "charge_+1": {"change_in_formation_energy_meV": [-94, 0, 88], "the_same_at_the_conduction_band_meV": [-121, 0, 114], "mean_distance_from_C_to_its_1_nearest_H_Å": [1.113, 1.113, 1.113], "mean_distance_from_H_to_its_1_nearest_C_Å": [1.113, 1.113, 1.113]}, "charge_0": {"change_in_formation_energy_meV": [-98, 0, 92], "mean_distance_from_C_to_its_1_nearest_H_Å": [1.117, 1.116, 1.115], "mean_distance_from_H_to_its_1_nearest_C_Å": [1.117, 1.116, 1.115]}, "charge_-1": {"change_in_formation_energy_meV": [-116, 0, 108], "mean_distance_from_C_to_its_1_nearest_H_Å": [1.132, 1.131, 1.129], "mean_distance_from_H_to_its_1_nearest_C_Å": [1.132, 1.131, 1.129]}, "(+1/0)_above_the_valence_band_eV": [0.221, 0.225, 0.229], "(0/-1)_above_the_valence_band_eV": [1.072, 1.091, 1.107]}, "biaxial_strain_on_(0 0 1)_unless_another_is_named": {"strain_%": [-2.0, -1.0, 0.0, 1.0, 2.0], "stress_GPa": [-3.92, -1.9, 0.0, 1.8, 3.49], "volume_change_per_unit_strain": 1.26, "band_gap_eV": [0.89, 1.015, 1.136, 0.965, 0.8], "rise_of_the_valence_top_beyond_its_mean_slope_meV": [97, 46, 0, 86, 169], "what_spin–orbit_coupling_would_add_to_that_rise_meV": [0, 0, 0, -14, -15], "charge_+1": {"change_in_formation_energy_meV": [-89, -38, 0, 154, 291], "the_same_at_the_conduction_band_meV": [-335, -160, 0, -17, -45], "mean_distance_from_C_to_its_1_nearest_H_Å": [1.112, 1.113, 1.113, 1.112, 1.111], "mean_distance_from_H_to_its_1_nearest_C_Å": [1.112, 1.113, 1.113, 1.112, 1.111]}, "charge_0": {"change_in_formation_energy_meV": [-186, -86, 0, 73, 134], "mean_distance_from_C_to_its_1_nearest_H_Å": [1.116, 1.116, 1.116, 1.115, 1.114], "mean_distance_from_H_to_its_1_nearest_C_Å": [1.116, 1.116, 1.116, 1.115, 1.114]}, "charge_-1": {"change_in_formation_energy_meV": [-326, -150, 0, -2, -21], "mean_distance_from_C_to_its_1_nearest_H_Å": [1.131, 1.131, 1.131, 1.129, 1.127], "mean_distance_from_H_to_its_1_nearest_C_Å": [1.131, 1.131, 1.131, 1.129, 1.127]}, "(+1/0)_above_the_valence_band_eV": [0.128, 0.178, 0.225, 0.144, 0.068], "(0/-1)_above_the_valence_band_eV": [0.95, 1.026, 1.091, 1.016, 0.936], "notes": ["At -2%, -1%, +1% and +2%, (0/-1) lies in the conduction band, so the charge -1 isn't stable in the gap there, though the supercell holds it."]}, "uniaxial_stress_along_[1 1 0]_unless_another_is_named": {"strain_%": [-1.0, 0.0, 1.0], "stress_GPa": [-1.76, 0.0, 1.7], "volume_change_per_unit_strain": 0.59, "band_gap_eV": [1.027, 1.136, 1.048], "rise_of_the_valence_top_beyond_its_mean_slope_meV": [74, 0, 40], "what_spin–orbit_coupling_would_add_to_that_rise_meV": [-13, 0, -5], "charge_+1": {"direction": ["[1 1 0]", null, "[1 -1 0]"], "change_in_formation_energy_meV": [-5, 0, 26], "the_same_at_the_conduction_band_meV": [-114, 0, -62], "mean_distance_from_C_to_its_1_nearest_H_Å": [1.112, 1.113, 1.112], "mean_distance_from_H_to_its_1_nearest_C_Å": [1.112, 1.113, 1.112]}, "charge_0": {"direction": ["[1 1 0]", null, "[1 -1 0]"], "change_in_formation_energy_meV": [-94, 0, -24], "mean_distance_from_C_to_its_1_nearest_H_Å": [1.116, 1.116, 1.116], "mean_distance_from_H_to_its_1_nearest_C_Å": [1.116, 1.116, 1.116]}, "charge_-1": {"direction": ["[1 1 0]", null, "[1 -1 0]"], "change_in_formation_energy_meV": [-193, 0, -77], "mean_distance_from_C_to_its_1_nearest_H_Å": [1.132, 1.131, 1.13], "mean_distance_from_H_to_its_1_nearest_C_Å": [1.132, 1.131, 1.13]}, "(+1/0)_above_the_valence_band_eV": [0.135, 0.225, 0.175], "(0/-1)_above_the_valence_band_eV": [0.992, 1.091, 1.038]}}, "run_times": ["HSE06 relaxation and search for lower states of the perfect supercell, in the DFT code (256 atoms): 48 s on one H200.", "HSE06 relaxation and search for lower states, in the DFT code, 3 runs (257 atoms): 47 to 60 s each on one H200.", "HSE06 relaxations and searches for lower states under strain of the perfect supercell, in the DFT code, 4 runs (256 atoms): 83 to 147 s each on one H200.", "HSE06 relaxations and searches for lower states under strain, in the DFT code, 3 runs (257 atoms): 333 to 361 s each on one H200.", "DD-r²SCAN relaxation and search for lower states of the perfect supercell, in the DFT code (256 atoms): 62 s on one H200.", "DD-r²SCAN relaxation and search for lower states, in the DFT code, 3 runs (257 atoms): 62 to 74 s each on one H200.", "r²SCAN relaxation and search for lower states of the perfect supercell, in the DFT code (256 atoms): 229 s on 16 vCPUs (AMD EPYC).", "r²SCAN relaxation and search for lower states, in the DFT code, 3 runs (257 atoms): 169 to 273 s each on 16 vCPUs (AMD EPYC).", "r²SCAN relaxation and search for lower states of the perfect supercell, in the DFT code (512 atoms): 542 s on 32 vCPUs (AMD EPYC).", "r²SCAN relaxation and search for lower states, in the DFT code, 3 runs (513 atoms): 868 to 999 s each on 32 vCPUs (AMD EPYC)."]}